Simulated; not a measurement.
{"formula": "HfGe(BO3)2", "space_group": "R-3", "property": "elastic stiffness", "method": {"name": "r²SCAN, from the stresses under strains of about 1% with the atoms relaxed, at 0 K", "program": "dft", "known_error": "In our tests of r²SCAN on semiconductors and insulators without moments, the bulk modulus was typically 6% from the measured one (167 crystals), and the shear modulus 4%, mostly too high (57)."}, "notes": ["The constants are the independent ones, in Voigt's notation, with x along a and y in the plane of a and b.", "The first three moduli are a polycrystal's, as Hill's means of Reuss's and Voigt's bounds, and they give the sound speeds and the Debye temperature. The hydrostatic bulk modulus is a single crystal's, in the limit of zero pressure. The minimum conductivity is Cahill's estimate of what vibrations alone would carry in the same solid fully disordered, at high temperature, and isn't the crystal's.", "An elastically stable crystal can still have unstable vibrations.", "The values leave out spin–orbit coupling.", "The remaining notes are on the crystal's structure and ground state.", "The gap in r²SCAN is typically 20 to 30% too narrow, by our tests."], "structure": {"cell": {"a": 4.923, "c": 15.9}, "sites": [["Ge", "3a", 0, 0, 0], ["Hf", "3b", 0, 0, 0.5], ["B", "6c", 0, 0, 0.2444], ["O", "18f", 0.0383, 0.4058, 0.9108]], "relaxed_in": "r²SCAN", "starting_structure": "a guess, made by putting other elements into a known structure and scaling its cell"}, "values": {"bulk_modulus_GPa": 129, "shear_modulus_GPa": 56.0, "young_modulus_GPa": 147, "poisson_ratio": 0.31, "elastically_stable": true, "elastic_constants_GPa": {"C11": 268, "C12": 92.7, "C13": 89.5, "C33": 142, "C44": 42.1, "C14": 16.7, "C15": -2.3}, "density_g_per_cm3": 5.5, "hydrostatic_bulk_modulus_GPa": 123, "bulk_modulus_bounds_GPa": [123, 136], "shear_modulus_bounds_GPa": [50.5, 61.5], "universal_anisotropy_index": 1.2, "bulk_over_shear_modulus": 2.31, "young_moduli_along_x_y_z_GPa": [196, 196, 97.9], "linear_compressibilities_along_x_y_z_per_TPa": [1.49, 1.49, 5.15], "longitudinal_sound_speed_km_per_s": 6.09, "transverse_sound_speed_km_per_s": 3.19, "mean_sound_speed_km_per_s": 3.57, "debye_temperature_K": 476, "minimum_lattice_thermal_conductivity_W_per_m_K": 1.4}, "ground_state": {"method": "r²SCAN", "program": "dft", "energy_above_hull_meV_per_atom": 149, "magnetic_order": "none"}, "run_times": {"this_property": ["r²SCAN relaxation in a fixed cell for the elastic constants, 5 runs (10 atoms, 196 k-points): from 6 s (1 step) to 20 s (5 steps) on 16 vCPUs (Intel Xeon), summing to 71 s."]}}